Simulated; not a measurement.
{"series": "Local modes of H_i in diamond, by charge", "what_changes": "the charge", "about": "These values are gathered from the members' own records, and the series may have further members that aren't given here. A pair of members is compared in the methods that have both. The methods disagree on it if two put it in opposite orders, each by more than any stated margin, and it's otherwise too close to tell if one is within that margin. Signs are counted likewise. A percentage is null where the mean size is within the margin. Agreement between methods doesn't show that they're right.", "quantities": [{"quantity": "the harmonic wavenumber of the highest local vibrational mode of the defect's light atoms and their neighbours, in cm⁻¹", "methods_and_checks": ["Plane-wave PAW DFT in VASP, by finite displacements, in cells of 64 to 224 sites. Each method relaxes the defect itself, on one fixed lattice. A mode counts as local only outside the host's phonon bands, so a defect with none may still vibrate faster than one whose mode lies in a gap between them. Another method's value is for the mode that is highest in r²SCAN, though it may not be that method's own highest. It's r²SCAN's value times their ratio, which may be from a smaller cell or fewer k-points. A small v is a vacancy. For modes of H, r²SCAN passed a check against 43 measured lines, mostly stretches, in Si, Ge, III–V and II–VI compounds and oxides. Taking the anharmonic fundamental where one is given, it was 3.3% off on average and 12% at worst, and its changes between defects in one host were 15% off, with the right sign in all 61 that were over 3%. Ten of those stretches have only a harmonic value, which was 5% too high on average. With the same anharmonic shifts, HSE06 was about 4% off (mostly too high), PBEsol 6% (mostly too low) and RPBE 3%."], "members": [{"member": "-1", "note": "In r²SCAN it lies 80% above the host's phonon bands. The light atom with the largest share is H (97%), which is nearest to C at 1.16 Å and C at 1.16 Å.", "r²SCAN": 2423.0, "HSE06": 2333.0, "PBEsol": 2496.0, "RPBE": 2451.0}, {"member": "0", "note": "In r²SCAN it lies 98% above the host's phonon bands. The light atom with the largest share is H (98%), which is nearest to C at 1.13 Å and C at 1.13 Å.", "r²SCAN": 2675.0, "HSE06": 2660.0, "PBEsol": 2819.0, "RPBE": 2765.0}, {"member": "+1", "note": "In r²SCAN it lies 128% above the host's phonon bands. The light atom with the largest share is H (97%), which is nearest to C at 1.13 Å and C at 1.14 Å.", "r²SCAN": 3081.0, "HSE06": 2880.0, "PBEsol": 2663.0, "RPBE": 2886.0}], "agreement": {"margin": 10.0, "all methods": {"on_each_member's_sign": {"agree": 3, "disagree": 0}, "on_each_pair's_order": {"agree": 2, "disagree": 1}}, "HSE06 against r²SCAN": {"on_each_member's_sign": {"agree": 3, "disagree": 0}, "on_each_pair's_order": {"agree": 3, "disagree": 0}, "mean_difference": -102.0, "mean_absolute_difference_as_percent_of_the_mean_size": 3.7, "mean_absolute_difference_in_changes_between_members_as_percent_of_their_mean_size": 28.3}, "PBEsol against r²SCAN": {"on_each_member's_sign": {"agree": 3, "disagree": 0}, "on_each_pair's_order": {"agree": 2, "disagree": 1}, "mean_difference": -67.0, "mean_absolute_difference_as_percent_of_the_mean_size": 7.8, "mean_absolute_difference_in_changes_between_members_as_percent_of_their_mean_size": 85.4}, "RPBE against r²SCAN": {"on_each_member's_sign": {"agree": 3, "disagree": 0}, "on_each_pair's_order": {"agree": 3, "disagree": 0}, "mean_difference": -25.7, "mean_absolute_difference_as_percent_of_the_mean_size": 3.8, "mean_absolute_difference_in_changes_between_members_as_percent_of_their_mean_size": 43.3}}}]}